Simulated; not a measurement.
{"reaction": "Hf(CH3O)(MeCp)2(CH3) + HOSiH2OSiH2OH → Hf(OSiH2OSiH2OH)(CH3O)(MeCp)(CH3) + MeCpH", "site": "HOSiH2OSiH2OH stands for a pair of neighbouring silanols. The surface is silica.", "what": "Exchange. It breaks Hf–C and H–O, and makes Hf–O and H–C.", "abbreviations": {"MeCpH": "1-methylcyclopentadiene, C6H8", "MeCp": "methylcyclopentadienyl, C6H7"}, "about": "In area-selective deposition, unwanted growth often starts at a few sites or flaws of the surface that should stay bare. This is one first reaction at such a site, of a precursor, a fragment of one, an inhibitor, a co-reactant or a by-product. The second reactant is a small molecule that stands for one site of a surface, and its other groups only cap the bonds that would go on into the solid. It's free in the gas, so it lacks the solid's stiffness, crowding and neighbouring sites, and a cap that bends round and binds can set a value or a trend. Each molecule is taken as a monomer, though some dimerise, as many of Al's do. The entropies and rates are those of two free molecules, so they don't give a chance of sticking to a surface. The reaction was listed by rule, so the same pair may react faster in another way, and its molecules may never have been made. A complex may be held by a cap, and needn't be the lowest. Formulas show which atoms were joined at the start, and no multiple bonds.", "method": {"program": "PySCF 2.15.1, in Gaussian basis sets with density fitting. Elements beyond Kr have scalar-relativistic core potentials, and lighter ones no relativity.", "search": "The learned potential OrbMol-v2 searched each molecule's shapes, conformers and spins. It sought the path from random guesses with the bonds half made, and by drawing the free molecules together, and followed each saddle down on both sides. Isomers of one complex are taken to interconvert freely.", "structures": "The lowest few forms of each molecule and the lowest path's saddles were relaxed in ωB97X-D3(BJ), in def2-TZVP with def2-SVP on C and H. So were that path's intermediates, and the reactants' complex and the deepest one where the potential binds them by over 34 kJ/mol, in one whole spin. That functional also gave the harmonic vibrations (by finite differences), the dipoles, the Mayer bond orders and the Hirshfeld charges, whose free atoms are spherical, spin-restricted Hartree–Fock ones.", "energies": "Single points on those structures in def2-TZVPD, with no counterpoise correction. ωB97M-V is the main method, and each molecule has the spin that is lowest in it. Open shells are unrestricted, and so is a singlet saddle, pair's complex or molecule with a partly filled d shell, where ωB97X-D3(BJ) finds that lower. Those states were tested for stability only in that functional, from which the others start. The d⁰ molecules of Cr, Ru and Os were tested too, unless a doubt says otherwise, but are taken as open shells only where all four functionals prefer that by 8 kJ/mol or more, since exact exchange favours it. Other singlet molecules are restricted and untested. r²SCAN has no exact exchange, and usually puts barriers too low. Spin–orbit coupling is left out, but for the levels of free O, OH and halogen atoms, which are from separate first-order PBE0 runs in our DFT code.", "thermal_terms": "Ideal gases at 1 bar, of rigid rotors with unscaled harmonic vibrations, each in one conformer. The entropy of modes under about 100 cm⁻¹ is damped by Grimme's formula. All the methods share these terms.", "rates": "Transition-state theory from the free reactants over each saddle, with Eckart's tunnelling. That is in series with their meeting, as hard spheres 5 Å across, and with the products' parting, by detailed balance with such a meeting (or for a single product, with its falling apart at kT/h). They're forward rates, in the limit of high pressure, with any complex in a steady state. An error of 10 kJ/mol changes one eightfold at 300 °C. The shared entropies' error can be tenfold too, and isn't in the spread."}, "known_errors": ["Against measurements on small molecules, ωB97M-V missed three of our five marks. Its reaction enthalpies are off by 7 kJ/mol on average (8%) in 27 cases with no transition metal, which passed, and by 20 (24%) in 14 with one, which missed. Its 16 rates of abstraction are off threefold on average, which passed. Its 12 other rates are off twentyfold, and their changes between like cases by 106%, which missed. The worst are its only two of transition metals: Ti(NMe2)4 with NH3 is ten million times too slow, for no known reason, and Fe(CO)4 with H2, which changes spin, 20,000 times too fast. Its 20 activation energies are off by 7 kJ/mol (42%), which missed. In that order CCSD(T), which lacks that Ti case, is off by 6%, 16%, elevenfold, eightfold and 21%. Four more cases have no calculated rate. Nearly all the rates are of silanes and germanes, and none is of Mo, W, Ru, Rh or Ir, nor of an exchange between centres, a silylation, an addition to an oxo or a transfer of O.", "In 47 random cases with a rate, most of them small, a separate search from other random starts gave one over ten times higher in 1 (2%), by 300,000 times, and over ten times lower in 2.", "DFT refines only the potential's lowest saddle for a stage, unless that fails. ", "No site's model was checked against a measurement on a surface. So a small difference between two sites may be chance."], "molecules": {"Hf(CH3O)(MeCp)2(CH3)": {"spin": "singlet", "reacting_bonds": ["Hf–C 2.50 Å, order 0.37; summed over that group's 5 donor atoms, 1.63"], "charges_e": ["Hf +0.56"], "dipole_D": 1.67, "symmetry_number": 1}, "HOSiH2OSiH2OH": {"spin": "singlet", "reacting_bonds": ["H–O 0.97 Å, order 0.93"], "dipole_D": 2.44, "symmetry_number": 1}, "Hf(OSiH2OSiH2OH)(CH3O)(MeCp)(CH3)": {"spin": "singlet", "reacting_bonds": ["Hf–O 1.99 Å, order 0.90"], "charges_e": ["Hf +0.68"], "dipole_D": 2.39, "symmetry_number": 1}, "MeCpH": {"spin": "singlet", "reacting_bonds": ["H–C 1.11 Å, order 0.92"], "dipole_D": 0.74, "symmetry_number": 1}}, "reaction_enthalpy_at_298_K_kJ_mol": {"ωB97M-V": -43.4, "PW6B95-D3(BJ)": -34.3, "PBE0-D3(BJ)": -40.1, "r²SCAN-D4": -49.7, "range": "15.4 kJ/mol, 37% of their mean size", "signs": "agree"}, "of_which_zero_point_kJ_mol": -2.3, "reaction_entropy_at_298_K_J_mol_K": -5.6, "ωB97M-V_reaction_free_energy_at_1_bar_kJ_mol": {"100 °C": -41.2, "200 °C": -40.3, "300 °C": -39.3, "400 °C": -38.2}, "paths": [{"whole_spin": "singlet", "tries": 272, "path": "The lowest found. A lower one may exist.", "stages": [{"saddle_between": "the reactants' complex and the products' complex, by descents on the potential, whose saddle is like this one", "imaginary_mode_cm-1": "1216i", "enthalpy_over_the_free_reactants_at_298_K_kJ_mol": {"ωB97M-V": 26.7, "PW6B95-D3(BJ)": 32.3, "PBE0-D3(BJ)": 18.0, "r²SCAN-D4": 7.9, "range": "24.4 kJ/mol, 115% of their mean size", "signs": "agree"}, "of_which_zero_point_kJ_mol": -8.4, "entropy_at_298_K_J_mol_K": -220.4, "parting": ["Hf–C 2.57 Å, order 0.42; summed over that group's 5 donor atoms, 0.81", "H–O 1.26 Å, order 0.35"], "forming": ["Hf–O 2.15 Å, order 0.54", "H–C 1.37 Å, order 0.49"], "charge_on_the_first_reactants_atoms_e": 0.17, "structure_Å": "Hf 0.00 0.00 0.00; C 0.34 -2.22 -0.28; H 0.97 -2.74 0.46; H 0.77 -2.44 -1.27; H -0.65 -2.72 -0.26; C 3.66 1.20 -2.82; H 3.10 2.05 -3.24; H 3.48 0.33 -3.47; H 4.74 1.45 -2.88; C 3.26 0.91 -1.41; C 3.14 1.91 -0.35; H 3.58 2.91 -0.39; C 2.78 1.21 0.85; H 2.66 1.66 1.84; C 2.52 -0.12 0.51; H 2.30 -0.92 1.22; C 2.83 -0.30 -0.89; H 2.76 -1.23 -1.45; C -2.67 2.13 0.73; H -2.10 3.04 0.51; H -3.49 2.40 1.42; H -3.11 1.77 -0.21; C -1.78 1.09 1.36; C -2.02 -0.32 1.40; H -2.87 -0.83 0.95; C -0.96 -0.93 2.12; H -0.86 -2.00 2.31; C -0.06 0.08 2.52; H 0.86 -0.06 3.07; C -0.57 1.32 2.04; H -0.09 2.30 2.16; C -2.42 -0.62 -1.99; H -3.26 -0.14 -1.46; H -2.46 -1.71 -1.79; H -2.56 -0.47 -3.07; O -1.19 -0.08 -1.58; O 0.63 -0.73 -3.68; H 0.08 -0.87 -2.90; Si 0.24 0.65 -4.47; H 1.17 0.76 -5.62; H -1.18 0.62 -4.92; O 0.43 1.99 -3.55; Si -0.03 2.68 -2.15; H -1.50 2.74 -2.05; H 0.55 4.04 -2.13; O 0.58 1.89 -0.84; H 1.81 2.06 -0.63"}], "lowest_complexes_found": [{"what": "the products' complex", "enthalpy_over_the_free_reactants_at_298_K_kJ_mol": {"ωB97M-V": -79.0, "PW6B95-D3(BJ)": -70.7, "PBE0-D3(BJ)": -74.4, "r²SCAN-D4": -80.6, "range": "9.9 kJ/mol, 13% of their mean size", "signs": "agree"}, "entropy_at_298_K_J_mol_K": -190.7, "parting": ["Hf–C 4.12 Å, order 0.00", "H–O 3.45 Å, order 0.00"], "forming": ["Hf–O 2.01 Å, order 0.85", "H–C 1.10 Å, order 0.90"], "other_bonds_between_the_two": ["Hf–O 2.47 Å, order 0.26"], "charge_on_the_first_reactants_atoms_e": 0.2}]}], "rates": {"°C": [100, 200, 300, 400], "log10_rate_constant_cm3_per_molecule_and_s": {"ωB97M-V": [-21.3, -20.6, -20.0, -19.6], "PW6B95-D3(BJ)": [-22.1, -21.2, -20.5, -20.0], "PBE0-D3(BJ)": [-20.1, -19.6, -19.2, -18.9], "r²SCAN-D4": [-18.8, -18.5, -18.3, -18.1], "range": [3.3, 2.7, 2.2, 1.9]}, "ωB97M-V_log10_chance_per_collision": [-11.7, -11.0, -10.5, -10.1], "ωB97M-V_limited_at_300_°C_by": "a saddle", "ωB97M-V_tunnelling_factor_at_the_highest_saddle": [2.7, 1.8, 1.5, 1.4]}, "doubts": ["Some of these results are doubtful; see the notes after them."], "notes_on_the_results": {"doubts": ["In the product the new group has bent back and binds the metal again (Hf–O 2.51 Å, order 0.26), which lowers its enthalpy and entropy. A surface may not allow that, unless it's by a neighbouring group of the site itself.", "The proton passes straight from the first OH. "]}, "run_times": ["search over shapes, conformers and spins, with the learned potential OrbMol-v2, 2 runs (33 to 36 atoms): 184 to 297 s each on 16 vCPUs (AMD EPYC, Intel Xeon).", "ωB97X-D3(BJ) relaxations and vibrations, and single points in four functionals, in PySCF (36 atoms): 8,254 s on 16 vCPUs (AMD EPYC).", "search over shapes, conformers and spins, with the learned potential OrbMol-v2, 2 runs (11 to 14 atoms): 27 to 36 s each on 4 vCPUs (AMD EPYC, Intel Xeon).", "ωB97X-D3(BJ) relaxations and vibrations, and single points in four functionals, in PySCF (11 atoms): 267 s on 8 vCPUs (AMD EPYC).", "ωB97X-D3(BJ) relaxations and vibrations, and single points in four functionals, in PySCF (33 atoms): 6,264 s on 32 vCPUs (AMD EPYC).", "ωB97X-D3(BJ) relaxations and vibrations, and single points in four functionals, in PySCF (14 atoms): 354 s on 4 vCPUs (AMD EPYC).", "search for a reaction's path, with the learned potential OrbMol-v2 (47 atoms): 5,166 s on 16 vCPUs (AMD EPYC).", "ωB97X-D3(BJ) saddle search and vibrations, and single points in four functionals, in PySCF (47 atoms): 17,671 s on 32 vCPUs (Intel Xeon).", "ωB97X-D3(BJ) relaxation of a complex, its vibrations, and single points in four functionals, in PySCF (47 atoms): 19,310 s on 32 vCPUs (Intel Xeon).", "ωB97X-D3(BJ) relaxation of a complex, in PySCF (47 atoms): 4,788 s on 32 vCPUs (AMD EPYC).", "search for a reaction's path, with the learned potential OrbMol-v2 (47 atoms): 4,799 s on 32 vCPUs (AMD EPYC)."]}